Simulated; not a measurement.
{"subject": "Segregation of Ru to the Σ7 (321)[-111] symmetric tilt boundary of Rh (fcc)", "series": ["Guests at the Σ7 (321)[-111] symmetric tilt boundary of Rh (fcc), in which the guest changes", "Ru at the grain boundaries of Rh (fcc), in which the boundary changes", "Ru at the Σ7 (321)[-111] symmetric tilt boundary of fcc metals, in which the host changes"], "method": "Plane-wave PAW r²SCAN, at a cutoff of 450 eV, with no spin–orbit coupling, zero-point energy or entropy. The periodic cell has 144 sites and one guest for every 0.81 nm² of the boundary, 8.5 Å from its images. Its size is fixed, and its second boundary, whose atoms are held, is 12.4 Å away. The learned potential PET-MAD proposed forms at the boundary from 22 starts. r²SCAN relaxed 6 of those forms, mostly the likeliest to be lowest. The perfect crystal, in a cell of 108 sites, was searched likewise. The starts had the guest both on sites and in holes, and an atom that it replaces goes to the perfect crystal. A guest beside a vacancy wasn't tried, and a large one may lie lower there. Relaxations ran to 0.015 eV/Å, looser than the program's default, on 5 k-points with a Gaussian smearing of 0.25 eV. Each energy is a single point on 29 k-points, at a smearing of 0.15 eV, with a search for lower electronic states, extrapolated to no smearing. In those the program solves a few k-points and interpolates to the rest, which isn't its default, and the search's trials take a coarser mesh. The other cells' meshes are about as dense. The other methods are such single points on r²SCAN's lowest structures, scaled to their own volume of Rh: PBEsol (360 eV, lengths × 0.9943) and RPBE (360 eV, lengths × 1.0142). Neighbours are an element's atoms up to 1.25 times as far as its nearest. A segregation energy is a form's energy less that of the guest's lowest form in the perfect crystal, so a negative one means that the boundary binds it. Whether the guest would dissolve or precipitate isn't tested.", "known_errors": "In our tests on 14 cases in metals, twice the area moved the lowest segregation energy by 0.04 eV on average (6% of the mean size, and at most 0.20 eV), and the change in the work of separation by 0.05 eV on average (5% of the mean size, and at most 0.39 eV). Harder searches on other potentials found a form over 0.05 eV lower, in the bulk or at the boundary, in none of 40 random cases, and on the faces in 1 of 40.", "lab_check": "This sort missed its lab check, of segregation energies in metals. Differences between guests' enthalpies in one metal were off by 0.43 eV, or 139% of their measured size. The median of three of our higher-energy boundaries stood for a polycrystal. Ours is the lowest site's energy at 0 K, while a measurement is made hot, and averages over many sites.", "clean_boundary": {"method": "r²SCAN", "crystal": "fcc", "sigma": 7, "disorientation_deg": 38.21, "energy_J_m2": 1.349, "excess_volume_A": 0.25, "work_of_separation_J_m2": 4.01, "roomiest_hole_radius_A": 2.13, "roomiest_hole_radius_in_the_bulk_A": 1.9, "repeat_in_coincidence_cells": 1, "found_by": "A search of 1,778 trials on interatomic potentials, ranked by the learned PET-MAD, varied the grains' slide, the boundary's number of atoms and its repeat, at the crystal's composition. r²SCAN relaxed the lowest candidates, and this is the lowest of those that ended soundly, or the simplest that ties with it."}, "in_the_perfect_crystal": [{"form": "in place of Rh", "r²SCAN": {"site_without_the_guest": {"neighbours": "12 Rh at a mean 2.69 Å", "Voronoi_volume_A3": 13.7}, "guest_to_neighbours_A": {"Rh": [2.67, 2.67, 2.67, 2.67, 2.67, 2.67, 2.67, 2.67, 2.67, 2.67, 2.67, 2.67]}, "guest_Voronoi_volume_A3": 13.5, "largest_move_of_the_host_A": 0.01, "guest_Bader_charge_e": 0.25, "guest_Hirshfeld_moment_muB": 0.0}, "PBEsol": {"guest_Hirshfeld_moment_muB": 0.0}, "RPBE": {"guest_Hirshfeld_moment_muB": 0.0}}], "at_the_boundary": [{"form": "in place of Rh, 0.5 Å from the plane", "such_places_per_nm2": 7.4, "r²SCAN": {"site_without_the_guest": {"neighbours": "9 Rh at a mean 2.58 Å", "Voronoi_volume_A3": 14.0}, "guest_to_neighbours_A": {"Rh": [2.46, 2.48, 2.53, 2.56, 2.57, 2.57, 2.58, 2.62, 2.65]}, "guest_Voronoi_volume_A3": 13.6, "largest_move_of_the_host_A": 0.04, "guest_Bader_charge_e": 0.24, "guest_Hirshfeld_moment_muB": 0.0, "segregation_energy_eV": -0.05}, "PBEsol": {"guest_Hirshfeld_moment_muB": 0.0}, "RPBE": {"guest_Hirshfeld_moment_muB": 0.0}}, {"form": "in place of Rh, 3.0 Å from the plane (the tightest site)", "such_places_per_nm2": 7.4, "r²SCAN": {"site_without_the_guest": {"neighbours": "12 Rh at a mean 2.67 Å", "Voronoi_volume_A3": 13.5}, "guest_to_neighbours_A": {"Rh": [2.57, 2.61, 2.65, 2.65, 2.67, 2.67, 2.67, 2.67, 2.68, 2.69, 2.69, 2.71]}, "guest_Voronoi_volume_A3": 13.3, "largest_move_of_the_host_A": 0.02, "guest_Bader_charge_e": 0.24, "guest_Hirshfeld_moment_muB": 0.0, "segregation_energy_eV": -0.05}}, {"form": "in place of Rh, 1.9 Å from the plane", "such_places_per_nm2": 7.4, "r²SCAN": {"site_without_the_guest": {"neighbours": "12 Rh at a mean 2.74 Å", "Voronoi_volume_A3": 14.5}, "guest_to_neighbours_A": {"Rh": [2.61, 2.63, 2.64, 2.64, 2.64, 2.65, 2.66, 2.66, 2.68, 2.76, 2.9, 3.22]}, "guest_Voronoi_volume_A3": 14.2, "largest_move_of_the_host_A": 0.03, "guest_Bader_charge_e": 0.24, "guest_Hirshfeld_moment_muB": 0.0, "segregation_energy_eV": 0.05}}, {"form": "in place of Rh, 3.4 Å from the plane", "such_places_per_nm2": 7.4, "r²SCAN": {"site_without_the_guest": {"neighbours": "12 Rh at a mean 2.70 Å", "Voronoi_volume_A3": 13.9}, "guest_to_neighbours_A": {"Rh": [2.66, 2.66, 2.66, 2.67, 2.67, 2.67, 2.68, 2.69, 2.69, 2.7, 2.71, 2.74]}, "guest_Voronoi_volume_A3": 13.7, "largest_move_of_the_host_A": 0.04, "guest_Bader_charge_e": 0.24, "guest_Hirshfeld_moment_muB": 0.0, "segregation_energy_eV": 0.06}}, {"form": "in place of Rh, 0.8 Å from the plane (the roomiest site)", "such_places_per_nm2": 7.4, "r²SCAN": {"site_without_the_guest": {"neighbours": "10 Rh at a mean 2.68 Å", "Voronoi_volume_A3": 14.9}, "guest_to_neighbours_A": {"Rh": [2.46, 2.48, 2.59, 2.6, 2.6, 2.67, 2.68, 2.78, 2.91, 2.96]}, "guest_Voronoi_volume_A3": 14.7, "largest_move_of_the_host_A": 0.04, "guest_Bader_charge_e": 0.26, "guest_Hirshfeld_moment_muB": 0.0, "segregation_energy_eV": 0.09}}, {"form": "in place of Rh, 2.4 Å from the plane", "such_places_per_nm2": 7.4, "r²SCAN": {"site_without_the_guest": {"neighbours": "11 Rh at a mean 2.67 Å", "Voronoi_volume_A3": 14.2}, "guest_to_neighbours_A": {"Rh": [2.59, 2.61, 2.64, 2.65, 2.65, 2.65, 2.66, 2.67, 2.68, 2.68, 2.68]}, "guest_Voronoi_volume_A3": 14.0, "largest_move_of_the_host_A": 0.03, "guest_Bader_charge_e": 0.24, "guest_Hirshfeld_moment_muB": 0.0, "segregation_energy_eV": 0.09}}], "lowest_form": {"segregation_energy_eV": {"r²SCAN": -0.05, "PBEsol": -0.03, "RPBE": -0.05}, "agreement": "In r²SCAN, PBEsol and RPBE the value is within 0.05 eV of zero."}, "cohesion": {"method": "The cell is parted at the weakest cut that was found for the clean boundary (others may be as weak) by 13 Å of vacuum, with a dipole correction, and relaxed. The change in the work of separation is the guest's energy on the faces less that in its lowest form at the boundary (Rice and Wang's measure), so a positive one strengthens it and a negative one embrittles it. This is ideal brittle parting, with no plasticity, and it matters only as far as the guest gathers there. r²SCAN relaxed 5 of the potential's forms on the faces.", "lab_check": "This sort passed its lab check, of the sign of a guest's effect on cohesion in metals. Most of those measurements are loose, and the size of the change is unchecked.", "doubts": ["Some of these results are doubtful; see the notes after them."], "with_the_guest_in_its_lowest_form_on_or_just_under_either_face": {"form": "in place of Rh, 2.4 Å beneath the outermost plane of a face", "r²SCAN": {"site_without_the_guest": {"neighbours": "12 Rh at a mean 2.67 Å", "Voronoi_volume_A3": 13.5}, "guest_to_neighbours_A": {"Rh": [2.53, 2.6, 2.65, 2.66, 2.66, 2.67, 2.68, 2.69, 2.69, 2.69, 2.7, 2.71]}, "guest_Voronoi_volume_A3": 13.3, "largest_move_of_the_host_A": 0.03, "guest_Bader_charge_e": 0.29, "guest_Hirshfeld_moment_muB": 0.06, "change_in_work_function_eV": -0.01, "segregation_energy_eV": -0.07}, "PBEsol": {"guest_Hirshfeld_moment_muB": 0.0}, "RPBE": {"guest_Hirshfeld_moment_muB": 0.0}, "change_in_work_of_separation_eV_per_guest": {"r²SCAN": -0.01, "PBEsol": -0.05, "RPBE": -0.04}, "at_this_coverage": {"r²SCAN": {"J_m2": 0.0, "percent_of_the_clean_work": 0.0}}, "agreement": "In r²SCAN, PBEsol and RPBE the value is within 0.05 eV of zero."}, "with_the_guest_left_where_that_cut_finds_it": {"form": "in place of Rh, in the outermost plane of a face", "r²SCAN": {"site_without_the_guest": {"neighbours": "6 Rh at a mean 2.62 Å"}, "guest_to_neighbours_A": {"Rh": [2.53, 2.56, 2.57, 2.62, 2.63, 2.64]}, "largest_move_of_the_host_A": 0.04, "guest_Bader_charge_e": 0.22, "guest_Hirshfeld_moment_muB": 1.92, "change_in_work_function_eV": -0.03, "segregation_energy_eV": 0.38}, "PBEsol": {"guest_Hirshfeld_moment_muB": 0.39}, "RPBE": {"guest_Hirshfeld_moment_muB": 1.3}, "change_in_work_of_separation_eV_per_guest": {"r²SCAN": 0.43, "PBEsol": 0.56, "RPBE": 0.55}, "at_this_coverage": {"r²SCAN": {"J_m2": 0.08, "percent_of_the_clean_work": 2.1}}, "agreement": "The methods agree on the sign. In r²SCAN, PBEsol and RPBE it raises the work of this parting, which isn't the easiest. They span 0.13 eV, or 23% of the largest."}, "notes_on_the_results": {"doubts": ["In r²SCAN, on the faces, the cell without the guest is magnetic, which may be an artefact."]}}, "structure": {"about": "The lowest form at the boundary, relaxed in r²SCAN, in Å, from the guest outwards. The boundary is normal to z.", "cell": [[8.777, -4.105, 0.0], [2.194, 8.21, 0.0], [0.0, 0.0, 24.875]], "atoms": "Ru 0.00 0.00 0.00; Rh -1.26 -1.62 1.36; Rh -0.20 2.46 -0.30; Rh -1.15 1.21 1.89; Rh -0.07 0.89 -2.40; Rh 1.98 -1.61 -0.30; Rh -0.09 -1.76 -1.87; Rh 2.11 1.22 -0.83; Rh -2.23 -0.28 -1.35; Rh 1.06 -0.30 2.41; Rh -3.29 -0.01 1.06; Rh 3.32 -0.01 1.06; Rh 1.03 -2.89 1.92; Rh 2.13 -0.58 -2.88; Rh -2.27 -2.87 -0.85; Rh -2.28 2.33 -1.89; Rh 1.02 2.33 2.96; Rh -1.15 -0.59 3.94; Rh 3.12 2.48 1.38; Rh 1.10 4.09 1.05; Rh -3.46 2.47 1.38; Rh 2.11 2.05 -3.40; Rh -0.08 -0.88 -4.43; Rh 2.12 -3.21 -2.41; Rh -0.07 3.52 -2.87; Rh -2.28 0.59 -3.91; Rh 4.34 -0.29 -1.37; Rh -2.27 -2.05 -3.40; Rh -0.05 -4.40 -1.37; Rh -2.19 4.10 0.01; Rh -1.14 3.81 2.43; Rh 2.20 -4.11 0.00; Rh -4.45 1.23 -0.84; Rh 3.22 -1.78 2.96; Rh -3.36 -1.78 2.96; Rh 3.23 0.88 3.48; Rh -4.58 -1.62 -0.31; Rh -1.16 -3.22 3.47; Rh -3.35 0.88 3.48; Rh 1.03 -2.06 4.47; Rh -1.17 2.04 4.47; Rh 1.02 0.58 4.97; Rh -0.08 1.77 -4.94; Rh 4.31 2.34 -1.89; Rh -0.08 -3.52 -3.91; Rh -4.46 -0.58 -2.88; Rh 2.12 0.30 -5.42; Rh 4.31 0.59 -3.91; Rh 2.11 -2.34 -4.93; Rh 4.31 -2.06 -3.40; Rh -2.28 3.23 -4.43; Rh 3.25 -4.40 2.43; Rh -2.27 5.00 -2.41; Rh 1.04 -4.69 3.94; Rh -3.35 3.51 3.94; Rh 3.22 -0.88 5.50; Rh 1.02 3.22 5.50; Rh -2.28 -1.18 -5.95; Rh -3.37 -0.88 5.50; Rh -1.17 -2.34 6.00; Rh -3.35 5.33 1.92; Rh -1.16 0.29 6.48; Rh 3.22 -3.53 4.97; Rh -1.17 4.68 4.97; Rh -0.07 -0.01 -6.94; Rh 2.11 2.92 -5.95; Rh -0.07 -2.65 -6.44; Rh -2.27 1.45 -6.44; Rh -0.07 4.40 -5.42; Rh 2.11 -4.98 -4.43; Rh -4.46 0.30 -5.42; Rh 3.22 1.76 6.00; Rh -4.47 -2.34 -4.93; Rh -3.37 1.76 6.00; Rh 1.02 -1.19 7.02; Rh 5.42 2.05 4.47; Rh 4.31 -1.18 -5.95; Rh 1.03 -3.81 6.48; Rh -1.17 2.92 7.02; Rh 1.03 1.45 7.50; Rh 4.32 1.45 -6.44; Rh 2.12 -1.47 -7.46; Rh -0.07 2.64 -7.47; Rh 2.12 1.17 -7.97; Rh 2.12 -4.11 -6.94; Rh -2.27 4.10 -6.94; Rh -3.36 4.40 6.48; Rh 3.22 -2.66 7.50; Rh 3.22 -0.01 8.00; Rh -3.36 -2.66 7.50; Rh -3.36 -0.01 8.00; Rh -1.17 -1.47 8.53; Rh -2.27 -2.93 -7.97; Rh -2.28 -0.30 -8.50; Rh -4.46 -1.47 -7.46; Rh 1.03 4.09 8.00; Rh -0.08 -1.77 -8.96; Rh -1.17 1.17 9.03; Rh -4.46 1.17 -7.97; Rh 3.21 -5.29 7.02; Rh 3.22 2.64 8.53; Rh -0.07 0.89 -9.48; Rh 4.30 -0.30 -8.50; Rh -2.28 2.33 -8.96; Rh -3.36 2.63 8.53; Rh 1.02 -2.94 9.03; Rh -0.09 -4.41 -8.50; Rh 1.01 -0.30 9.56; Rh 4.30 2.33 -8.96; Rh 2.12 -3.21 -9.48; Rh 2.09 -0.60 -10.00; Rh 1.01 2.33 10.02; Rh -1.18 3.80 9.56; Rh -0.11 3.51 -10.00; Rh 3.21 -1.77 10.02; Rh -3.37 -1.78 10.02; Rh 2.11 1.99 -10.53; Rh -2.27 5.00 -9.48; Rh -2.28 -2.12 -10.53; Rh -4.50 -0.60 -10.00; Rh -3.37 5.27 9.03; Rh 3.21 -4.41 9.56; Rh 3.22 0.89 10.54; Rh -1.17 -3.22 10.54; Rh -3.36 0.89 10.54; Rh -1.21 -0.60 11.07; Rh -2.16 0.74 -11.06; Rh -0.15 -0.88 -11.38; Rh 0.03 -3.36 -11.06; Rh 4.30 -2.12 -10.53; Rh -1.18 1.99 11.59; Rh 1.01 -2.12 11.59; Rh 4.42 0.74 -11.06; Rh -2.35 3.23 -11.38; Rh 0.99 -4.70 11.07; Rh -3.40 3.51 11.07; Rh 1.13 0.74 12.12; Rh 2.04 -4.98 -11.38; Rh 3.14 -0.88 -12.43; Rh 0.94 3.23 -12.43; Rh -3.44 -0.88 -12.43; Rh 5.40 1.99 11.59; Rh 3.32 -3.36 12.12; Rh -1.06 4.85 12.12"}, "run_times": ["relaxations with the learned potential PET-MAD, which propose the guest's sites, 3 runs (108 to 144 atoms): 102 to 190 s each on 16 vCPUs (AMD EPYC, Intel Xeon).", "r²SCAN relaxation, 12 runs (108 to 144 atoms): 100 to 938 s each on 8 vCPUs (AMD EPYC, Intel Xeon).", "r²SCAN single point, with a search for lower electronic states, in the DFT code, 4 runs (108 to 144 atoms): 33 to 125 s each on one H200.", "PBEsol stresses of the perfect crystal, for its lattice, in the DFT code (1 atoms): 6 s on 16 vCPUs (AMD EPYC).", "PBEsol single point, with a search for lower electronic states, in the DFT code, 2 runs (108 atoms): 144 to 375 s each on 8 vCPUs (AMD EPYC).", "RPBE stresses of the perfect crystal, for its lattice, in the DFT code (1 atoms): 5 s on 16 vCPUs (AMD EPYC).", "RPBE single point, with a search for lower electronic states, in the DFT code, 2 runs (108 atoms): 247 to 387 s each on 8 vCPUs (AMD EPYC).", "r²SCAN single point, with a search for lower electronic states, in the DFT code, 7 runs (144 atoms): 867 to 1,452 s each on 16 vCPUs (AMD EPYC, Intel Xeon).", "PBEsol single point, with a search for lower electronic states, in the DFT code (144 atoms): 1,116 s on 16 vCPUs (Intel Xeon).", "PBEsol single point, with a search for lower electronic states, in the DFT code, 2 runs (144 atoms): 23 to 34 s each on one H200.", "RPBE single point, with a search for lower electronic states, in the DFT code (144 atoms): 1,468 s on 16 vCPUs (Intel Xeon).", "RPBE single point, with a search for lower electronic states, in the DFT code, 2 runs (144 atoms): 36 to 40 s each on one H200.", "r²SCAN relaxation, 7 runs (144 atoms): 828 to 2,510 s each on 16 vCPUs (AMD EPYC, Intel Xeon).", "r²SCAN relaxation (144 atoms): 22 s on one H200.", "r²SCAN relaxation, 4 runs (144 atoms): 21 to 27 s each on one H100.", "r²SCAN single point, with a search for lower electronic states, in the DFT code, 6 runs (144 atoms): 59 to 148 s each on one H100.", "PBEsol single point, with a search for lower electronic states, in the DFT code, 2 runs (144 atoms): 32 to 36 s each on one H100.", "RPBE single point, with a search for lower electronic states, in the DFT code, 2 runs (144 atoms): 32 to 52 s each on one H100."]}